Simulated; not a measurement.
{"material": "amorphous Al₄₉Si₄₀Sr₁₁ oxynitride with 6% N", "family": "silicate, aluminate and oxynitride glasses", "design": {"Al": 49, "Mg": 0, "Sr": 11, "La": 0, "Y": 0, "Sc": 0, "Ta": 0, "Ti": 0, "nitrogen": 6}, "nominal_atomic_percent": {"Al": 18.87, "Si": 15.4, "Sr": 4.24, "O": 57.81, "N": 3.69}, "method": "One small cell of this glass, which a learned potential quenched from the melt. r²SCAN in the DFT code relaxed the atoms without spin, in a cell whose volume the potential had set, and HSE06 was run on the result. A gap lies between a cell's highest filled and lowest empty levels at Γ, so tail and defect states count. The formation energy is from the elements' crystals and O₂ and N₂ molecules, with no correction. The quench is many orders of magnitude faster than any real melt's, and the glass has no hydrogen or pores, so a deposited film may be denser or lighter. This composition may crystallise, unmix or lose nitrogen when it is really melted.", "check_against_measurements": "None of these values has been checked against measurements.", "atoms_in_the_cell": {"Al": 15, "N": 3, "O": 45, "Si": 12, "Sr": 3}, "shows_crystalline_order": false, "formation_energy_ev_per_atom": -2.935, "r2scan_gap_ev": 3.404, "hse06_gap_ev": 4.342, "relaxation": {"converged": true, "steps": 7, "energy_change_ev": -0.109, "largest_force_left_ev_per_angstrom": 0.031}, "structure_from_the_learned_potential": {"cubic_cell_side_angstrom": 10.127, "positions_angstrom": {"Al": [[6.716, 1.77, 4.606], [8.2, 8.464, 7.793], [6.3, 3.982, 6.665], [2.007, 6.771, 8.846], [4.417, 1.697, 0.045], [5.972, 0.767, 7.356], [6.98, 8.985, 4.328], [1.548, 1.718, 6.226], [4.091, 9.971, 5.122], [2.99, 10.031, 8.051], [6.501, 2.475, 1.785], [5.202, 9.585, 2.086], [2.381, 0.833, 3.306], [2.625, 7.227, 4.606], [3.235, 8.691, 0.195]], "N": [[7.816, 2.87, 0.493], [1.46, 0.702, 7.729], [0.608, 0.402, 2.993]], "O": [[8.156, 1.389, 3.707], [9.147, 9.767, 8.285], [0.34, 6.921, 9.237], [2.894, 8.278, 8.498], [6.676, 9.287, 7.468], [2.687, 0.992, 5.045], [9.052, 7.551, 6.51], [8.822, 9.292, 4.6], [2.619, 5.606, 5.27], [6.536, 2.229, 6.319], [7.823, 7.095, 8.907], [0.981, 7.833, 4.679], [0.024, 1.525, 5.38], [4.642, 4.502, 6.327], [3.662, 0.2, 9.646], [9.225, 4.687, 9.245], [7.304, 4.943, 5.586], [8.805, 6.76, 3.832], [1.96, 8.989, 1.347], [3.885, 9.976, 3.24], [9.487, 8.525, 1.818], [5.509, 1.051, 1.358], [3.729, 8.275, 5.424], [5.947, 0.173, 4.916], [9.648, 2.239, 8.736], [0.256, 0.417, 0.232], [6.615, 8.782, 2.69], [8.591, 6.24, 1.074], [5.416, 3.467, 0.599], [6.318, 5.632, 3.188], [2.198, 3.32, 6.471], [6.002, 2.787, 3.422], [2.756, 6.787, 0.335], [0.764, 6.306, 2.246], [2.635, 4.657, 1.672], [5.771, 1.816, 8.852], [6.664, 7.462, 5.158], [2.804, 5.588, 7.891], [2.951, 2.658, 10.091], [6.572, 4.288, 8.364], [3.228, 6.781, 2.992], [0.487, 3.3, 0.916], [4.314, 0.285, 6.94], [4.787, 8.425, 0.861], [2.582, 2.382, 2.538]], "Si": [[3.0, 4.686, 6.56], [0.112, 0.705, 8.729], [2.321, 6.236, 1.798], [2.093, 3.175, 1.2], [9.454, 6.986, 2.224], [0.528, 9.67, 1.543], [7.14, 6.069, 4.464], [9.558, 0.725, 4.142], [6.532, 3.18, 9.513], [9.356, 3.227, 9.98], [9.055, 6.244, 9.552], [9.588, 7.863, 5.068]], "Sr": [[6.091, 6.523, 1.005], [5.081, 7.34, 7.146], [4.173, 4.318, 3.641]]}}, "structure_relaxed_by_dft": {"cubic_cell_side_angstrom": 10.127, "positions_angstrom": {"Al": [[6.712, 1.762, 4.618], [8.218, 8.458, 7.793], [6.311, 3.979, 6.684], [1.992, 6.788, 8.842], [4.407, 1.728, 0.065], [5.974, 0.759, 7.366], [6.983, 8.986, 4.321], [1.533, 1.739, 6.218], [4.08, 9.988, 5.116], [2.977, 10.072, 8.085], [6.519, 2.446, 1.821], [5.211, 9.572, 2.072], [2.397, 0.812, 3.27], [2.621, 7.22, 4.582], [3.222, 8.7, 0.213]], "N": [[7.816, 2.878, 0.518], [1.45, 0.714, 7.707], [0.605, 0.448, 2.983]], "O": [[8.126, 1.375, 3.67], [9.144, 9.765, 8.3], [0.321, 6.956, 9.232], [2.871, 8.309, 8.532], [6.685, 9.274, 7.459], [2.696, 1.037, 5.012], [9.089, 7.554, 6.505], [8.819, 9.304, 4.61], [2.668, 5.616, 5.273], [6.542, 2.224, 6.328], [7.821, 7.077, 8.893], [0.977, 7.842, 4.647], [10.122, 1.544, 5.378], [4.649, 4.474, 6.349], [3.631, 0.226, 9.69], [9.244, 4.682, 9.266], [7.305, 4.949, 5.604], [8.789, 6.781, 3.835], [1.994, 9.01, 1.415], [3.902, 9.951, 3.242], [9.515, 8.531, 1.824], [5.521, 1.034, 1.363], [3.698, 8.289, 5.414], [5.943, 0.163, 4.916], [9.619, 2.224, 8.737], [0.324, 0.404, 0.211], [6.612, 8.747, 2.684], [8.584, 6.262, 1.078], [5.405, 3.42, 0.621], [6.322, 5.62, 3.208], [2.194, 3.342, 6.46], [5.975, 2.779, 3.449], [2.733, 6.789, 0.342], [0.751, 6.281, 2.233], [2.62, 4.629, 1.665], [5.776, 1.805, 8.861], [6.664, 7.464, 5.161], [2.815, 5.626, 7.881], [2.95, 2.71, 9.991], [6.586, 4.27, 8.388], [3.224, 6.75, 2.976], [0.496, 3.255, 0.907], [4.312, 0.261, 6.953], [4.791, 8.416, 0.841], [2.651, 2.305, 2.416]], "Si": [[3.01, 4.695, 6.571], [0.115, 0.703, 8.721], [2.301, 6.206, 1.788], [2.108, 3.151, 1.133], [9.456, 6.992, 2.228], [0.544, 9.681, 1.551], [7.14, 6.07, 4.474], [9.554, 0.754, 4.126], [6.525, 3.164, 9.542], [9.36, 3.211, 9.987], [9.053, 6.243, 9.556], [9.591, 7.878, 5.055]], "Sr": [[6.112, 6.556, 1.065], [5.04, 7.418, 7.158], [4.112, 4.255, 3.652]]}}, "run_times": ["a learned potential's quench at 7 K/ps in LAMMPS, 4 melts to a run, 4 runs (397 to 400 atoms): 3,879 to 4,170 s each on 4 vCPUs (AMD EPYC).", "a learned potential's quench of 6 small cells in LAMMPS (78 atoms): 204 s on 4 vCPUs (AMD EPYC).", "r²SCAN relaxation, 6 runs (78 to 81 atoms): 41 to 114 s each on 16 vCPUs (AMD EPYC, Intel Xeon).", "r²SCAN single point, 6 runs (78 to 81 atoms): 5 to 19 s each on 16 vCPUs (AMD EPYC, Intel Xeon).", "HSE06 single point, 6 runs (78 to 81 atoms): 17 to 44 s each on 16 vCPUs (AMD EPYC, Intel Xeon)."]}